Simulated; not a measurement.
{"formula": "Ba2In7Si", "space_group": "P-4m2", "property": "plasma frequency and Fermi velocity", "method": {"name": "r²SCAN", "program": "The DFT code and BoltzTraP2 26.3.1", "known_error": "In our tests on 28 metals, its plasma frequencies missed the measured ones by 13% in the median and were mostly too high, most of all in the magnets Fe and FeSn, at 1.7 and 2.6 times the measured."}, "notes": ["The sums over the Fermi surface are at 300 K, without spin–orbit coupling. The plasma frequency is Drude's, unscreened. All electrons are taken to have one mean free path λ, which isn't calculated. Correlations that make electrons heavier are left out."], "caution": "Some of these results are doubtful; see the notes after them.", "values": {"plasma_frequency_eV": 3.88, "rms_fermi_velocity_1e5_m_per_s": 8.06, "resistivity_times_mean_free_path_1e-16_ohm_m2": 28.8, "lowest_plasma_frequency_eV": 1.57, "highest_plasma_frequency_eV": 4.63, "resistivity_times_mean_free_path_along_best_axis_1e-16_ohm_m2": 20.9, "resistivity_times_mean_free_path_along_worst_axis_1e-16_ohm_m2": 124}, "structure": {"cell": {"a": 5.019, "c": 11.667}, "sites": [["Ba", "2g", 0, 0.5, 0.2612], ["In", "1a", 0, 0, 0], ["In", "1b", 0.5, 0.5, 0], ["In", "1c", 0.5, 0.5, 0.5], ["In", "2g", 0, 0.5, 0.62], ["In", "2g", 0, 0.5, 0.8638], ["Si", "1d", 0, 0, 0.5]], "relaxed_in": "r²SCAN", "starting_structure": "a guess, made by putting other elements into a known structure and scaling its cell"}, "ground_state": {"method": "r²SCAN", "program": "dft", "energy_above_hull_meV_per_atom": 64, "magnetic_order": "none"}, "notes_on_the_results": {"notes": ["The plasma frequency is 4.63 eV in the ab plane and 1.57 along c, with a root mean square of 3.88. On their own k-mesh, these sums have 0.26 states per eV and atom at the Fermi level.", "The resistivity times λ is 20.9 × 10⁻¹⁶ Ω m² in the ab plane and 124 along c, with a harmonic mean of 28.8.", "A check of the slopes at some points suggests that the interpolation makes the plasma frequency about 5% too low."]}, "run_times": {"this_property": ["r²SCAN single point with band energies (10 atoms, 144 k-points, bands at 40 k-points): 28 s on 4 vCPUs (AMD EPYC).", "r²SCAN single point with band energies, 16 runs (10 atoms, 144 k-points): from 14 s (bands at 84 k-points) to 2.4 min (bands at 2,099 k-points) on 16 vCPUs (AMD EPYC), summing to 18 min.", "BoltzTraP2, band interpolation and Boltzmann transport, 5 runs (10 atoms): from 6 s (6 bands, 40 irreducible k-points) to 14 s (6 bands, 1,140 irreducible k-points) on 4 vCPUs (Intel Xeon), summing to 43 s.", "BoltzTraP2, band interpolation and Boltzmann transport, 2 runs (10 atoms, 6 bands): 72 s (3,200 irreducible k-points) and 5.5 min (8,397 irreducible k-points) on 32 vCPUs (AMD EPYC).", "Together these used 8.4 vCPU-hours."]}}